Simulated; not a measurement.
{"formula": "AgCuCr4Se8", "space_group": "F-43m", "property": "Bader charges", "method": {"name": "r²SCAN, with Bader's analysis of the density", "program": "our DFT code", "known_error": "In our tests on over 100 crystals, our DFT code's and VASP's mean charges of an element differed by 0.01 e in the median, and by about 0.3 e at most, in perchlorates, where our DFT code's match a calculation with all the electrons."}, "notes": ["Sites are numbered by element in the order of the structure's list, and are given only where an element's atoms differ by 0.05 e or more.", "A Bader charge is not an oxidation state: in a salt it's usually smaller, and in an alloy it also counts how the atoms share the space.", "Our own script averages the atoms' charges, and gives any maximum of the density on a bond between two like atoms of a non-metal or metalloid to those atoms.", "Electrons between the atoms, as in an electride, count as an atom's unless the density has a maximum there.", "The remaining notes are on the crystal's structure and ground state.", "Without a U, r²SCAN can turn an insulating sulfide or selenide with moments into a metal, as r²SCAN did GaV₄S₈ in our tests, though most such metals had no gap in HSE06 either.", "r²SCAN can give a metal moments that are too large, or that the real one lacks, and can choose the wrong order."], "values": {"mean_charges_e": {"Ag": 0.36, "Cu": 0.52, "Cr": 1.24, "Se": -0.73}, "charges_of_unlike_sites_e": {"Se1": -0.77, "Se2": -0.69}, "mean_basin_volumes_Å3": {"Ag": 21.6, "Cu": 15.4, "Cr": 10.7, "Se": 26.5}}, "structure": {"cell": {"a": 10.527}, "sites": [["Ag", "4a", 0, 0, 0], ["Cu", "4c", 0.25, 0.25, 0.25], ["Cr", "16e", 0.6241, 0.6241, 0.6241], ["Se", "16e", 0.3824, 0.3824, 0.3824], ["Se", "16e", 0.8618, 0.8618, 0.8618]], "relaxed_in": "r²SCAN", "starting_structure": "a guess, made by putting other elements into another crystal's structure, and relaxing or resizing it with learned potentials"}, "ground_state": {"method": "r²SCAN", "program": "our DFT code", "energy_above_hull_meV_per_atom": 8, "magnetic_order": "ferromagnetic"}, "notes_on_the_results": {"notes": ["The remaining notes are on the crystal's structure and ground state.", "The ground state's Fermi level lies about 0.6 eV below a gap of about 0.5 eV, with 2 holes between them for every 14 atoms."]}, "run_times": {"this_property": ["Our DFT code, r²SCAN single point with Bader charges (14 atoms, 7×7×7 k-mesh, spin-polarised): 43 s on 16 vCPUs (AMD EPYC)."]}}